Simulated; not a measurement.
{"formula": "CaGa2(SeO3)4", "space_group": "P-1", "property": "orbital make-up of the electronic states", "method": {"name": "r²SCAN, with Löwdin's projections of the states", "program": "our DFT code", "known_error": "In our tests on 61 crystals, our DFT code and VASP agreed within 0.05 eV on a centre and 1 point on a share nine times in ten, but another choice of orbitals often changes a share by 10 to 60% of itself, and typically moves a centre by 0.1 eV, or by 0.3 for an early metal's d and 0.7 for a metal's p."}, "notes": ["Our DFT code projects the states on free atoms' orbitals, made orthogonal by Löwdin's method, and our own script averages over energy, so counts and shares are approximate.", "A shell's centre is the mean energy of the middle 80% of its filled states, over all its element's atoms, and its marks are the means around their 10% and 90% points. Its count includes its share of the bonds, so a formally empty shell has one too.", "What a shell has below the lowest energy that is counted, as in the 2s bands of N, O and F, is left out, so its count can be short.", "Energies are from the valence-band top, and states are counted down to −12 eV, or −17 for Ga 4s. A shell may have gaps between its marks, so its centre is a mean and needn't be a level. Weight in a distant band can pull a mark far out, and the centre too.", "The shares of the highest filled and the lowest empty state are means over any states that are degenerate with them. Those within 0.3 eV can differ, since a flatter band nearby can outweigh that state.", "The rest of the states lies in shells that aren't named, such as most elements' outer s, or in no orbital, as between the atoms. Most metals' empty p shells aren't projected on, so their neighbours' counts and shares take in part of that weight.", "The empty d shell of Ca is projected on for the shares, and not for the counts.", "The d shell of Ca is wide enough to take in part of the neighbours' states, so its weight in the filled states can be too high.", "These states are calculated without spin–orbit coupling, which would split Se 4p.", "The remaining notes are on the crystal's structure and ground state.", "The gap in r²SCAN is typically 20 to 30% too narrow, by our tests."], "values": {"filled_shells": {"Ga 4s": {"electrons_per_atom": 0.5, "centre_eV": -6.7, "lower_mark_eV": -10.4, "upper_mark_eV": -3.0}, "Ga 4p": {"electrons_per_atom": 0.8, "centre_eV": -4.71, "lower_mark_eV": -8.4, "upper_mark_eV": -1.9}, "Se 4p": {"electrons_per_atom": 2.1, "centre_eV": -4.78, "lower_mark_eV": -6.7, "upper_mark_eV": -1.1}, "O 2p": {"electrons_per_atom": 4.9, "centre_eV": -2.7, "lower_mark_eV": -6.4, "upper_mark_eV": -0.7}}, "shares_within_0.3_eV_of_the_valence_band_top_percent": {"O 2p": 75, "Se 4p": 12, "Ga 4p": 1, "Ca 3d": 1, "the rest": 12}, "shares_within_0.3_eV_of_the_conduction_band_bottom_percent": {"Se 4p": 48, "O 2p": 25, "Ca 3d": 4, "Ga 4s": 3, "Ga 4p": 1, "the rest": 19}, "shares_of_the_highest_filled_state_percent": {"O 2p": 74, "Se 4p": 11, "the rest": 14}, "shares_of_the_lowest_empty_state_percent": {"Se 4p": 48, "O 2p": 25, "Ga 4s": 3, "Ca 3d": 3, "Ga 4p": 1, "the rest": 19}}, "structure": {"cell": {"a": 5.108, "b": 6.839, "c": 14.503, "alpha": 85.51, "beta": 88.85, "gamma": 83.54}, "sites": [["Ca", "2i", 0.0748, 0.001, 0.2497], ["Ga", "1a", 0, 0, 0], ["Ga", "1b", 0, 0, 0.5], ["Ga", "2i", 0.4615, 0.4969, 0.2506], ["Se", "2i", 0.0379, 0.4459, 0.8798], ["Se", "2i", 0.0408, 0.5534, 0.6195], ["Se", "2i", 0.4593, 0.1897, 0.5898], ["Se", "2i", 0.4815, 0.1905, 0.0883], ["O", "2i", 0.0055, 0.2823, 0.972], ["O", "2i", 0.0783, 0.7132, 0.5264], ["O", "2i", 0.1041, 0.6597, 0.2084], ["O", "2i", 0.1825, 0.6582, 0.7082], ["O", "2i", 0.1968, 0.0573, 0.6106], ["O", "2i", 0.2145, 0.9339, 0.887], ["O", "2i", 0.2892, 0.4016, 0.3609], ["O", "2i", 0.2937, 0.0005, 0.4125], ["O", "2i", 0.3005, 0.9955, 0.0845], ["O", "2i", 0.3709, 0.4081, 0.8613], ["O", "2i", 0.3815, 0.2466, 0.1982], ["O", "2i", 0.4926, 0.7594, 0.2987]], "relaxed_in": "r²SCAN", "starting_structure": "a guess, made by putting other elements into another crystal's structure, and relaxing or resizing it with learned potentials"}, "ground_state": {"method": "r²SCAN", "program": "our DFT code", "energy_above_hull_meV_per_atom": 0, "magnetic_order": "none"}, "run_times": {"this_property": ["Our DFT code, r²SCAN single point with density of states, 2 runs (38 atoms, 60 k-points, 352-point k-mesh for the density of states): 2.4 to 2.6 min each on 16 vCPUs (AMD EPYC).", "Of these, the runs added for the analysis of the shells (methods run: r²SCAN) used 39 vCPU-minutes.", "Of these, the runs added for the analysis of the band edges (methods run: r²SCAN) used 41 vCPU-minutes.", "A calculation may also rest on runs that weren't added for it."]}}